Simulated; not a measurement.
{"reaction": "Si(CH3)3(OCH3) + CH3OH → Si(CH3)2(OCH3)2 + CH4", "what": "Protolysis in the gas: the CH3O of CH3OH takes the place of CH3 on Si, and that leaves with its H.", "about": "One reaction of two uncharged molecules in the gas. The first is a precursor for atomic layer or chemical vapour deposition, a fragment of one or the product of its earlier exchanges, and the other a co-reactant, etchant, by-product or radical that it may meet. Such reactions run where doses overlap, and are only analogues of those on a surface. The reaction was listed by rule, so the same pair may react faster in another way, and its molecules may never have been made. Each is taken as a monomer, though some, such as BH3 and many of Al's, dimerise. Formulas show which atoms are joined, and no multiple bonds.", "method": {"program": "PySCF 2.15.1, in Gaussian basis sets with density fitting. Elements beyond Kr have scalar-relativistic core potentials, and lighter ones no relativity.", "search": "The learned potential OrbMol-v2 searched each molecule's shapes, conformers and spins. It sought the path from random guesses with the bonds half made, and by drawing the free molecules together, and followed each saddle down on both sides. Isomers of one complex are taken to interconvert freely.", "structures": "The lowest few forms of each molecule and the lowest path's saddles were relaxed in ωB97X-D3(BJ), in def2-TZVP with def2-SVP on C and H. So were that path's intermediates, and the reactants' complex and the deepest one where the potential binds them by over 34 kJ/mol, in one whole spin. That functional also gave the harmonic vibrations (by finite differences), the dipoles, the Mayer bond orders and the Hirshfeld charges, whose free atoms are spherical, spin-restricted Hartree–Fock ones.", "energies": "Single points on those structures in def2-TZVPD, with no counterpoise correction. ωB97M-V is the main method, and each molecule has the spin that is lowest in it. Open shells are unrestricted, and so is a singlet saddle, pair's complex or molecule with a partly filled d shell, where ωB97X-D3(BJ) finds that lower. Those states were tested for stability only in that functional, from which the others start. The d⁰ molecules of Cr, Ru and Os were tested too, unless a doubt says otherwise, but are taken as open shells only where all four functionals prefer that by 8 kJ/mol or more, since exact exchange favours it. Other singlet molecules are restricted and untested. r²SCAN has no exact exchange, and usually puts barriers too low. Spin–orbit coupling is left out, but for the levels of free O, OH and halogen atoms, which are from separate first-order PBE0 runs in our DFT code.", "CCSD(T)": "On restricted Hartree–Fock orbitals with a frozen core, in def2-TZVPP, plus MP2's change on going to def2-QZVPP. It isn't extrapolated to a complete basis. Transition metals' outer s and p shells, and the d shells of Ga to Br and In to I, are correlated in these valence bases with no counterpoise correction, which overbinds their saddles and complexes (by up to 26 kJ/mol, or 39%, in a few tests in MP2).", "thermal_terms": "Ideal gases at 1 bar, of rigid rotors with unscaled harmonic vibrations, each in one conformer. The entropy of modes under about 100 cm⁻¹ is damped by Grimme's formula. All the methods share these terms.", "rates": "Transition-state theory from the free reactants over each saddle, with Eckart's tunnelling. That is in series with their meeting, as hard spheres 5 Å across, and with the products' parting, by detailed balance with such a meeting (or for a single product, with its falling apart at kT/h). They're forward rates, in the limit of high pressure, with any complex in a steady state. An error of 10 kJ/mol changes one eightfold at 300 °C. The shared entropies' error can be tenfold too, and isn't in the spread."}, "known_errors": ["Against measurements on small molecules, ωB97M-V missed three of our five marks. Its reaction enthalpies are off by 7 kJ/mol on average (8%) in 27 cases with no transition metal, which passed, and by 20 (24%) in 14 with one, which missed. Its 16 rates of abstraction are off threefold on average, which passed. Its 12 other rates are off twentyfold, and their changes between like cases by 106%, which missed. The worst are its only two of transition metals: Ti(NMe2)4 with NH3 is ten million times too slow, for no known reason, and Fe(CO)4 with H2, which changes spin, 20,000 times too fast. Its 20 activation energies are off by 7 kJ/mol (42%), which missed. In that order CCSD(T), which lacks that Ti case, is off by 6%, 16%, elevenfold, eightfold and 21%. Four more cases have no calculated rate. Nearly all the rates are of silanes and germanes, and none is of Mo, W, Ru, Rh or Ir, nor of an exchange between centres, a silylation, an addition to an oxo or a transfer of O.", "In 47 random cases with a rate, most of them small, a separate search from other random starts gave one over ten times higher in 1 (2%), by 300,000 times, and over ten times lower in 2.", "DFT refines only the potential's lowest saddle for a stage, unless that fails. "], "molecules": {"Si(CH3)3(OCH3)": {"spin": "singlet", "reacting_bonds": ["Si–C 1.87 Å, order 1.12"], "charges_e": ["Si +0.43"], "dipole_D": 1.14, "symmetry_number": 1}, "CH3OH": {"spin": "singlet", "reacting_bonds": ["H–O 0.96 Å, order 0.98"], "dipole_D": 1.78, "symmetry_number": 1}, "Si(CH3)2(OCH3)2": {"spin": "singlet", "reacting_bonds": ["Si–O 1.65 Å, order 1.15"], "charges_e": ["Si +0.47"], "dipole_D": 0.35, "symmetry_number": 2}, "CH4": {"spin": "singlet", "reacting_bonds": ["H–C 1.10 Å, order 1.00"], "dipole_D": 0.0, "symmetry_number": 12}}, "reaction_enthalpy_at_298_K_kJ_mol": {"ωB97M-V": -120.2, "PW6B95-D3(BJ)": -120.9, "PBE0-D3(BJ)": -112.4, "r²SCAN-D4": -122.5, "CCSD(T)": -121.2, "range": "10.1 kJ/mol, 8% of their mean size", "signs": "agree"}, "of_which_zero_point_kJ_mol": -1.2, "reaction_entropy_at_298_K_J_mol_K": -26.0, "ωB97M-V_reaction_free_energy_at_1_bar_kJ_mol": {"100 °C": -110.0, "200 °C": -106.6, "300 °C": -103.0, "400 °C": -99.3}, "paths": [{"whole_spin": "singlet", "tries": 176, "path": "The lowest found. A lower one may exist.", "stages": [{"saddle_between": "the reactants' complex and the products' complex, by descents on the potential, whose saddle is like this one", "imaginary_mode_cm-1": "856i", "enthalpy_over_the_free_reactants_at_298_K_kJ_mol": {"ωB97M-V": 158.7, "PW6B95-D3(BJ)": 160.9, "PBE0-D3(BJ)": 156.6, "r²SCAN-D4": 149.6, "CCSD(T)": 164.3, "range": "14.7 kJ/mol, 9% of their mean size", "signs": "agree"}, "of_which_zero_point_kJ_mol": -1.7, "entropy_at_298_K_J_mol_K": -178.2, "parting": ["Si–C 2.24 Å, order 0.68", "H–O 1.08 Å, order 0.62"], "forming": ["Si–O 1.88 Å, order 0.61", "H–C 1.55 Å, order 0.31"], "charge_on_the_first_reactants_atoms_e": -0.14, "structure_Å": "C 0.00 0.00 0.00; H 0.42 -0.05 -1.02; H 0.84 0.18 0.70; H -0.43 -0.99 0.23; O -1.00 0.98 0.11; Si -0.71 2.64 -0.14; C 0.14 2.58 -1.81; H -0.23 1.74 -2.41; H 1.23 2.45 -1.68; H -0.01 3.52 -2.37; C -0.01 4.76 0.06; H -0.75 5.10 -0.68; H 0.99 4.96 -0.36; H -0.15 5.43 0.93; C -2.48 3.19 0.10; H -2.60 3.72 1.06; H -3.17 2.33 0.08; H -2.77 3.91 -0.69; C -0.15 2.24 2.67; H -0.60 1.24 2.54; H 0.68 2.20 3.40; H -0.92 2.94 3.02; O 0.37 2.65 1.40; H 0.32 3.70 1.13"}]}], "rates": {"°C": [100, 200, 300, 400], "log10_rate_constant_cm3_per_molecule_and_s": {"ωB97M-V": [-37.7, -33.0, -29.8, -27.6], "PW6B95-D3(BJ)": [-38.1, -33.2, -30.0, -27.7], "PBE0-D3(BJ)": [-37.5, -32.7, -29.6, -27.4], "r²SCAN-D4": [-36.5, -32.0, -29.0, -26.8], "CCSD(T)": [-38.5, -33.6, -30.3, -28.0], "range": [2.0, 1.6, 1.3, 1.2]}, "ωB97M-V_log10_chance_per_collision": [-28.4, -23.7, -20.6, -18.3], "ωB97M-V_limited_at_300_°C_by": "a saddle", "ωB97M-V_tunnelling_factor_at_the_highest_saddle": [1.7, 1.4, 1.2, 1.2]}, "run_times": ["search over shapes, conformers and spins, with the learned potential OrbMol-v2, 4 runs (5 to 19 atoms): 9 to 51 s each on 4 vCPUs (AMD EPYC, Intel Xeon).", "ωB97X-D3(BJ) relaxations and vibrations, and single points in four functionals, in PySCF, 2 runs (18 to 19 atoms): 464 to 744 s each on 8 vCPUs (AMD EPYC).", "ωB97X-D3(BJ) relaxations and vibrations, and single points in four functionals, in PySCF, 2 runs (5 to 6 atoms): 15 to 31 s each on 4 vCPUs (AMD EPYC).", "search for a reaction's path, with the learned potential OrbMol-v2, 2 runs (24 atoms): 1,251 to 1,308 s each on 16 vCPUs (AMD EPYC).", "ωB97X-D3(BJ) saddle search and vibrations, and single points in four functionals, in PySCF (24 atoms): 1,181 s on 8 vCPUs (AMD EPYC).", "CCSD(T) in a triple-zeta basis, and MP2 in that and a quadruple-zeta one, in PySCF (24 atoms): 5,476 s on 32 vCPUs (AMD EPYC).", "CCSD(T) in a triple-zeta basis, and MP2 in that and a quadruple-zeta one, in PySCF, 2 runs (18 to 19 atoms): 2,697 to 3,330 s each on 16 vCPUs (AMD EPYC).", "CCSD(T) in a triple-zeta basis, and MP2 in that and a quadruple-zeta one, in PySCF, 2 runs (5 to 6 atoms): 7 to 21 s each on 4 vCPUs (AMD EPYC)."]}